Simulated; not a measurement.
{"series": "Paramagnetic pairs with F on a site of O in hexagonal La₂O₃, at the charge -1", "what_changes": "its partner (a small v is a vacancy)", "about": "These values are gathered from the members' own records, and the series may have further members that aren't given here. A pair of members is compared in the methods that have both. The methods disagree on it if two put it in opposite orders, each by more than any stated margin, and it's otherwise too close to tell if one is within that margin. Signs are counted likewise. A percentage is null where the mean size is within the margin. Agreement between methods doesn't show that they're right.", "quantities": [{"quantity": "the principal hyperfine coupling of ¹³⁹La, for the shell and along the axis where it's largest in HSE06, in MHz", "methods_and_checks": ["These are calculated by DFT in VASP, in HSE06, a dielectric-dependent PBE0, r²SCAN and PBEsol, all at HSE06's static structure, with no spin–orbit coupling. Even in the hybrids, a small isotropic part can be off by tens of per cent or more for that reason, as each record's tests on radicals show. Each cell has one k-point. For the same spin density a coupling goes as 1/S. Against measured couplings, HSE06's median error in size was 7% for nuclei other than transition-metal guests' own, which passed our check, and 39% for those, which missed it: d³ and d⁵ ions were too small, and the d⁷ and d⁸ ions of Co, Ni and Cu too large."], "members": [{"member": "Ge_La, S = 1/2", "note": "on site 2 of O's 2 kinds (4 La at a mean 2.39 Å in the crystal); never the lowest charge", "HSE06": 19.6, "DD-PBE0": 20.0, "r²SCAN": 22.7, "PBEsol": 23.8}, {"member": "Hf_La, S = 1/2", "note": "on site 1 of O's 2 kinds (6 La at a mean 2.73 Å in the crystal); its spin is spread widely", "HSE06": 55.8}, {"member": "N_O, S = 1/2", "note": "on site 1 of O's 2 kinds (6 La at a mean 2.73 Å in the crystal) and site 2 of O's 2 kinds (4 La at a mean 2.39 Å in the crystal); never the lowest charge", "HSE06": 31.8, "DD-PBE0": 32.1, "r²SCAN": 28.9, "PBEsol": 27.1}, {"member": "Zr_La, S = 1/2", "note": "on site 1 of O's 2 kinds (6 La at a mean 2.73 Å in the crystal); a small coupling of Zr is rough; its spin is spread widely", "HSE06": 47.9}, {"member": "v_O, S = 1", "note": "on site 1 of O's 2 kinds (6 La at a mean 2.73 Å in the crystal) and site 2 of O's 2 kinds (4 La at a mean 2.39 Å in the crystal)", "HSE06": 162.0, "DD-PBE0": 157.0, "r²SCAN": 227.0}]}, {"quantity": "the principal hyperfine coupling of ¹⁷O, for the shell and along the axis where it's largest in HSE06, in MHz", "methods_and_checks": ["These are calculated by DFT in VASP, in HSE06, a dielectric-dependent PBE0, r²SCAN and PBEsol, all at HSE06's static structure, with no spin–orbit coupling. Even in the hybrids, a small isotropic part can be off by tens of per cent or more for that reason, as each record's tests on radicals show. Each cell has one k-point. For the same spin density a coupling goes as 1/S. Against measured couplings, HSE06's median error in size was 7% for nuclei other than transition-metal guests' own, which passed our check, and 39% for those, which missed it: d³ and d⁵ ions were too small, and the d⁷ and d⁸ ions of Co, Ni and Cu too large."], "members": [{"member": "Ge_La, S = 1/2", "note": "on site 2 of O's 2 kinds (4 La at a mean 2.39 Å in the crystal); never the lowest charge", "HSE06": -28.9, "DD-PBE0": -28.5, "r²SCAN": -35.1, "PBEsol": -22.4}, {"member": "Hf_La, S = 1/2", "note": "on site 1 of O's 2 kinds (6 La at a mean 2.73 Å in the crystal); its spin is spread widely", "HSE06": -10.3}, {"member": "N_O, S = 1/2", "note": "on site 1 of O's 2 kinds (6 La at a mean 2.73 Å in the crystal) and site 2 of O's 2 kinds (4 La at a mean 2.39 Å in the crystal); never the lowest charge", "HSE06": -9.45, "DD-PBE0": -9.37, "r²SCAN": -10.8, "PBEsol": -5.42}, {"member": "Zr_La, S = 1/2", "note": "on site 1 of O's 2 kinds (6 La at a mean 2.73 Å in the crystal); a small coupling of Zr is rough; its spin is spread widely", "HSE06": -9.72}, {"member": "v_O, S = 1", "note": "on site 1 of O's 2 kinds (6 La at a mean 2.73 Å in the crystal) and site 2 of O's 2 kinds (4 La at a mean 2.39 Å in the crystal)", "HSE06": -4.5, "DD-PBE0": -4.48, "r²SCAN": -5.24, "PBEsol": -3.05}]}]}